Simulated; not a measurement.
{"title": "Ordered monolayers of R–SH (R = 1H,1H,2H,2H-perfluorodecyl) on bare Ru(10-10)", "method": "Plane-wave PAW DFT in VASP 6.6.1, at 0 K with no vibrations. rev-vdW-DF2 relaxed the structures, and r²SCAN+rVV10, optB88-vdW and BEEF-vdW are single points on those. The three vdW-DFs use VASP's recommended PAW datasets at 500 eV, and r²SCAN+rVV10 harder ones at 600 eV. The single points have real-space projectors, a dipole correction and on a metal a finer mesh of k-points than the relaxations. Smearing is Gaussian, of 0.15 eV on a metal and otherwise 0.03, and energies are extrapolated to none. At each density, rigid molecules with extended chains were packed from random starts, the learned potential PET-MAD-S with D3 relaxed and varied the best of those, and DFT relaxed the lowest few. The free molecule is the lowest of up to four conformers, with its chain extended.", "known_errors": "This kind of calculation missed our marks against measured monolayers, each of which was compared at its measured density, or else at the one with the lowest energy per molecule. For 33 layers the change of work function was off by 0.5 to 0.6 eV (69 to 87%, by the functional), mostly too negative, which is about as poor as guessing one value. Only 8 of those were measured from a clean face, and there rev-vdW-DF2 was off by 0.4 eV (56%). The tilts of 22 were off by 23° (109%), mostly too large. The thicknesses of 13 were off by 18%, and the densities of 18 by 19%, both mostly too small. The energies are unchecked. A second, harder search of 55 random layers found a packing over 0.1 eV lower for 3 of them, by up to 0.3 eV (16%). It moved their changes of work function, which depend strongly on the packing, by about 0.14 eV (12%) on average, and by up to 1.6 eV. Finer k-points moved 16 layers' energies by at most 0.02 eV (0.3% on average). The layer is a perfect crystal with at most three molecules in its cell, on a flat face. So small a cell can space the heads unevenly, which overstates a layer's crowding. A real layer has disordered chains, domains and pinholes, and may rebuild the face, as thiolates do on Cu, Ag and Au by binding adatoms. The search started from the stated form of the head, with acidic protons free to move, so another form may be lower. No barrier to forming the layer, or to its falling apart, was calculated. The energies leave out the entropy that a gas loses on binding, and any solvent, so they don't by themselves say which density forms. ", "face": {"name": "bare Ru(10-10)", "made": "The slab was cut from the bulk crystal, with 8 atomic layers. The lowest 4 are held at the bulk's places. It keeps the lattice constants of r²SCAN+rVV10, and was relaxed again in each layer's own cell.", "caveat": "In r²SCAN+rVV10 this slab is slightly lower with weak magnetic moments, which are probably an artefact of the functional. The values here are with no spin."}, "molecule": {"formula": "C₁₀H₅F₁₇S", "smiles": "SCCC(F)(F)C(F)(F)C(F)(F)C(F)(F)C(F)(F)C(F)(F)C(F)(F)C(F)(F)F", "R": "1H,1H,2H,2H-perfluorodecyl"}, "equation": "R–SH → RS* + ½ H₂", "notation": "* marks what is on the face, and a negative energy is downhill from the clean face and the gas. A tilt is from the face's normal, and the thickness runs from the clean face's highest atom to each molecule's highest, both other than H, and is averaged over the cell's molecules. The change of work function is that of the vacuum level over the face, against that under the slab.", "layers": [{"molecules_per_nm²": 3.49, "area_per_molecule_Å²": 28.7, "molecules_in_the_cell": 2, "k_points": "4×8", "energy_of_the_equation_per_molecule_eV": {"rev-vdW-DF2": -3.02, "r²SCAN+rVV10": -3.36, "BEEF-vdW": -2.81}, "energy_per_area_in_rev-vdW-DF2_eV_per_nm²": -10.5, "change_of_work_function_eV": {"rev-vdW-DF2": 0.34, "r²SCAN+rVV10": 0.38, "BEEF-vdW": 0.5}, "work_function_of_the_clean_slab_eV": {"rev-vdW-DF2": 5.04, "r²SCAN+rVV10": 4.83, "BEEF-vdW": 4.96}, "tilt_of_each_tail_degrees": [33, 33], "thickness_Å": 13.8, "gauche_bonds_within_the_cell's_tails": 0, "each_molecule's_bonds_to_the_face_Å": ["S–Ru 2.35, S–Ru 2.37, S–Ru 2.39, S–Ru 2.39", "S–Ru 2.34, S–Ru 2.36"], "packings_relaxed_with_the_potential": 80, "DFT's_other_packings_above_it_eV_per_molecule": [0.02, 0.23], "notes_on_the_results": {"doubts": ["optB88-vdW gave no energy, since one of its runs didn't converge or stopped."]}}, {"molecules_per_nm²": 2.91, "area_per_molecule_Å²": 34.4, "molecules_in_the_cell": 1, "k_points": "6×8", "energy_of_the_equation_per_molecule_eV": {"rev-vdW-DF2": -3.09, "r²SCAN+rVV10": -3.41, "optB88-vdW": -3.53, "BEEF-vdW": -2.89}, "energy_per_area_in_rev-vdW-DF2_eV_per_nm²": -9.0, "change_of_work_function_eV": {"rev-vdW-DF2": 0.26, "r²SCAN+rVV10": 0.34, "optB88-vdW": 0.3, "BEEF-vdW": 0.42}, "work_function_of_the_clean_slab_eV": {"rev-vdW-DF2": 5.05, "r²SCAN+rVV10": 4.84, "optB88-vdW": 5.04, "BEEF-vdW": 4.96}, "tilt_of_each_tail_degrees": [46], "thickness_Å": 11.8, "gauche_bonds_within_the_cell's_tails": 0, "each_molecule's_bonds_to_the_face_Å": ["S–Ru 2.35, S–Ru 2.35"], "packings_relaxed_with_the_potential": 68, "DFT's_other_packings_above_it_eV_per_molecule": [0.17, 0.22]}, {"molecules_per_nm²": 2.49, "area_per_molecule_Å²": 40.1, "molecules_in_the_cell": 2, "k_points": "5×5", "energy_of_the_equation_per_molecule_eV": {"rev-vdW-DF2": -3.01, "optB88-vdW": -3.37, "BEEF-vdW": -2.73}, "energy_per_area_in_rev-vdW-DF2_eV_per_nm²": -7.5, "change_of_work_function_eV": {"rev-vdW-DF2": -0.03, "optB88-vdW": 0.0, "BEEF-vdW": 0.11}, "work_function_of_the_clean_slab_eV": {"rev-vdW-DF2": 5.03, "r²SCAN+rVV10": 4.82, "optB88-vdW": 5.03, "BEEF-vdW": 4.95}, "tilt_of_each_tail_degrees": [52, 53], "thickness_Å": 10.9, "gauche_bonds_within_the_cell's_tails": 0, "each_molecule's_bonds_to_the_face_Å": ["S–Ru 2.35, S–Ru 2.35", "S–Ru 2.31, S–Ru 2.31, S–Ru 2.32"], "packings_relaxed_with_the_potential": 80, "DFT's_other_packings_above_it_eV_per_molecule": [0.03, 0.19], "doubts": ["Some of these results are doubtful; see the notes after them."], "notes_on_the_results": {"doubts": ["r²SCAN+rVV10 gave no energy, since one of its runs didn't converge or stopped."]}}], "between_the_densities": {"molecules_per_nm²_with_the_lowest_energy_per_molecule": {"rev-vdW-DF2": 2.91, "BEEF-vdW": 2.91}, "one_density_is_within_0.05_eV_of_the_lowest_in_every_method": true, "energy_of_each_added_molecule_eV": {"from 2.49 to 2.91 per nm²": {"rev-vdW-DF2": -3.6, "BEEF-vdW": -3.8}, "from 2.91 to 3.49 per nm²": {"rev-vdW-DF2": -2.7, "BEEF-vdW": -2.4}}, "note": "An added molecule's energy is a small difference between two layers, which magnifies their errors several times."}, "structure_of_one_layer": {"molecules_per_nm²": 3.49, "cell_Å": [[-10.788, 4.252, 0.0], [-2.697, -4.252, 0.0], [0.0, 0.0, 42.0]], "atoms_Å": ["Ru -2.70 -3.19 1.00 held", "Ru -1.35 -1.06 1.78 held", "Ru -12.14 1.06 3.34 held", "Ru -10.79 3.19 4.11 held", "Ru -10.78 1.06 5.72", "Ru -9.45 3.20 6.46", "Ru -9.44 1.09 8.02", "Ru -8.09 3.17 8.76", "Ru -10.79 1.06 1.00 held", "Ru -9.44 3.19 1.78 held", "Ru -9.44 1.06 3.34 held", "Ru -8.09 3.19 4.11 held", "Ru -8.09 1.06 5.72", "Ru -9.44 -1.07 6.50", "Ru -6.74 1.01 8.04", "Ru -8.15 -1.01 8.78", "Ru -8.09 1.06 1.00 held", "Ru -9.44 -1.06 1.78 held", "Ru -6.74 1.06 3.34 held", "Ru -8.09 -1.06 4.11 held", "Ru -5.40 1.07 5.71", "Ru -6.74 -1.07 6.47", "Ru -4.13 1.06 8.04", "Ru -5.42 -1.08 8.80", "Ru -5.39 1.06 1.00 held", "Ru -6.74 -1.06 1.78 held", "Ru -4.05 1.06 3.34 held", "Ru -5.39 -1.06 4.11 held", "Ru -2.70 1.06 5.71", "Ru -4.06 -1.06 6.50", "Ru -3.96 -3.18 8.03", "Ru -2.65 -1.05 8.78", "Ru -2.70 1.06 1.00 held", "Ru -4.05 -1.06 1.78 held", "Ru -4.05 -3.19 3.34 held", "Ru -2.70 -1.06 4.11 held", "Ru -2.70 -3.18 5.70", "Ru -1.33 -1.06 6.49", "Ru -12.13 1.07 8.05", "Ru -10.76 3.15 8.73", "S -2.67 1.05 9.91", "C -2.61 1.03 11.77", "C -3.93 1.56 12.32", "C -3.86 1.63 13.83", "F -2.86 2.51 14.20", "F -3.53 0.40 14.36", "C -5.19 2.10 14.51", "F -6.20 1.31 14.02", "F -5.43 3.39 14.10", "C -5.20 2.03 16.07", "F -5.19 0.71 16.43", "F -4.06 2.63 16.54", "C -6.44 2.71 16.76", "F -7.57 2.20 16.19", "F -6.39 4.05 16.51", "C -6.50 2.50 18.31", "F -6.63 1.17 18.57", "F -5.32 2.94 18.84", "C -7.67 3.26 19.04", "F -7.48 4.60 18.89", "F -8.85 2.91 18.44", "C -7.78 2.93 20.57", "F -6.57 3.11 21.17", "F -8.16 1.63 20.72", "C -8.82 3.81 21.35", "F -10.05 3.68 20.81", "F -8.86 3.37 22.63", "F -8.47 5.11 21.35", "H -1.75 1.67 12.04", "H -2.41 -0.01 12.06", "H -4.76 0.91 12.02", "H -4.14 2.57 11.93", "S -9.50 -1.11 10.72", "C -9.61 0.50 11.61", "C -10.80 0.42 12.56", "C -10.84 1.59 13.52", "F -11.07 2.78 12.85", "F -9.62 1.73 14.16", "C -11.96 1.42 14.61", "F -11.85 0.15 15.10", "F -13.16 1.53 13.95", "C -11.93 2.40 15.82", "F -10.76 2.22 16.49", "F -11.98 3.68 15.34", "C -13.11 2.20 16.85", "F -13.02 0.92 17.33", "F -14.30 2.35 16.19", "C -13.10 3.18 18.07", "F -11.90 3.05 18.71", "F -13.22 4.45 17.60", "C -14.24 2.92 19.13", "F -15.45 3.02 18.50", "F -14.09 1.66 19.63", "C -14.24 3.91 20.34", "F -14.40 5.19 19.88", "F -13.05 3.82 21.00", "C -15.36 3.67 21.40", "F -15.23 2.46 21.98", "F -15.25 4.62 22.36", "F -16.59 3.76 20.85", "H -9.71 1.31 10.87", "H -8.66 0.63 12.16", "H -10.76 -0.50 13.15", "H -11.75 0.41 11.99"]}, "run_times": ["rev-vdW-DF2 relaxation of a molecule in VASP, with the learned potential PET-MAD-S choosing the steps, 2 runs (33 atoms): 560 to 885 s each on 32 vCPUs (AMD EPYC).", "single points of a molecule in VASP, in rev-vdW-DF2, optB88-vdW, BEEF-vdW (33 atoms): 979 s on 32 vCPUs (AMD EPYC).", "single points of a molecule in VASP, in r²SCAN+rVV10 (33 atoms): 434 s on 32 vCPUs (AMD EPYC).", "rev-vdW-DF2 relaxation of a molecule in VASP, with the learned potential PET-MAD-S choosing the steps (2 atoms): 160 s on 8 vCPUs (AMD EPYC).", "single points of a molecule in VASP, in rev-vdW-DF2, optB88-vdW, BEEF-vdW (2 atoms): 206 s on 8 vCPUs (AMD EPYC).", "single points of a molecule in VASP, in r²SCAN+rVV10 (2 atoms): 183 s on 8 vCPUs (AMD EPYC).", "search over packings with the learned potential PET-MAD-S and D3, 2 runs (104 to 120 atoms): 410 to 512 s each on 32 vCPUs (Intel Xeon).", "rev-vdW-DF2 relaxation in VASP, with the learned potential PET-MAD-S choosing the steps, 12 runs (56 to 120 atoms): 1,408 to 14,494 s each on 32 vCPUs (AMD EPYC, Intel Xeon).", "rev-vdW-DF2 relaxation in VASP, with the learned potential PET-MAD-S choosing the steps, 4 runs (24 to 40 atoms): 1,508 to 3,634 s each on 16 vCPUs (AMD EPYC).", "single points in VASP, in rev-vdW-DF2, optB88-vdW, BEEF-vdW, 6 runs (56 to 120 atoms): 4,308 to 20,223 s each on 32 vCPUs (AMD EPYC, Intel Xeon).", "single points in VASP, in r²SCAN+rVV10, 5 runs (24 to 104 atoms): 3,759 to 13,291 s each on 32 vCPUs (AMD EPYC, Intel Xeon).", "single points in VASP, in rev-vdW-DF2, with spin, 3 runs (56 to 120 atoms): 1,647 to 9,636 s each on 32 vCPUs (AMD EPYC, Intel Xeon).", "single points in VASP, in rev-vdW-DF2, optB88-vdW, BEEF-vdW, 2 runs (24 to 40 atoms): 4,546 to 18,435 s each on 16 vCPUs (AMD EPYC, Intel Xeon).", "search over packings with the learned potential PET-MAD-S and D3 (56 atoms): 453 s on 16 vCPUs (AMD EPYC).", "single points in VASP, with no result as it ran out of memory: 4,894 s on 32 vCPUs (AMD EPYC).", "single points in VASP, with no result as it stopped with an error, 2 runs: 21,046 to 23,971 s each on 60 vCPUs (AMD EPYC)."]}